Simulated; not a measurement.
{"material": "Pn-3m SiC₂N₄(110) on Pm-3m LaAlO₃(110)", "family": "junctions of semiconductors and insulators", "design": {"substrate": "LaAlO3 Pm-3m", "film": "SiC2N4", "fit": 1}, "method": "Our DFT code. r²SCAN+rVV10 with PAW at 480 eV and a dipole correction, on two stoichiometric slabs that meet at one interface, in vacuum. A metal's slab is about 12 Å thick, and another's about 18 to 22 Å, or less in the densest crystals. The learned potential PET-MAD, with D3, thins the strained film, relaxes each slab's far face, and searches the placings of a few stored endings. It moves a magnetic metal, and some other magnets, only as a whole, and those thin as a usual metal does. For up to three pairs of endings, DFT then relaxes up to 6 Å on each side of the interface, with the rest of the film rigid, and the same atoms of each slab alone. The values are those of the pair with the highest work of separation less the cost of its two cuts, which is the potential's less what the bare slabs gain in DFT. Band edges are the unstrained bulk crystals' in HSE06, plus spin–orbit shifts from r²SCAN in VASP where an element is as heavy as Cu (in a magnet, only with Se, Br, Te or I). They are lined up by the atoms' potentials in each slab's middle, and followed to the interface along any field there. Where a metal's carriers enter r²SCAN's own bands, they are read just behind the relaxed atoms. The crystals were relaxed once beforehand in VASP's r²SCAN+rVV10, and PET-MAD ranked their faces.", "check_against_measurements": {"summary": "The valence offsets were compared with published measurements on 103 pairs, whatever face was measured, and the conduction offsets on 40, many of them derived from measured gaps. They were 0.91 and 0.93 eV off (root mean square). Half of the valence offsets were within 0.38 eV, but 19 missed by over 1 eV, and the worst by 3.9 eV. Sorted afterwards, those with a face that is said to be made neutral by a partly filled plane, or with a warning of a field, did no better than predicting no change, and those with a gap of over 6 eV were about 1.2 eV off. The work and the dipole are unchecked. About a fifth of the library was added after this comparison: most of its magnets, ordered alloys and semimetals, every crystal of over 24 atoms, and those with Pr, Nd or a noble gas.", "properties": {"valence offset": {"bar": "missed, with a mean error in a change of 0.92 eV, against a bar of 0.35 and 1.76 for predicting no change", "least_change_taken_as_resolved": "0.95 eV"}, "conduction offset": {"bar": "missed, with a mean error in a change of 0.70 eV, against a bar of 0.35 and 1.42 for predicting no change", "least_change_taken_as_resolved": "0.95 eV"}}}, "no_result": "In the learned potential PET-MAD the two crystals' atoms mix at once, so the search found no abrupt interface.", "run_times": ["r²SCAN+rVV10 potentials and edges of a bulk crystal in our DFT code, 2 runs (5 to 14 atoms): 4 to 5 s each on 16 vCPUs (AMD EPYC).", "HSE06 band edges of a bulk crystal in our DFT code, 2 runs (5 to 14 atoms): 5 to 7 s each on 16 vCPUs (AMD EPYC)."]}